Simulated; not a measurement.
{"material": "I4/mmm Cs₂HgO₂(001) on P4₂/mnm MgF₂(100)", "family": "junctions of semiconductors and insulators", "design": {"substrate": "MgF2", "film": "Cs2HgO2", "fit": 1}, "method": "One abrupt interface between two stoichiometric slabs in vacuum, at 0 K, with the film strained to the substrate. Indices are on the axes of each space group's standard setting. Each crystal was relaxed beforehand in r²SCAN+rVV10 in VASP. The learned potential PET-MAD ranked its faces and endings, and with D3 chose the arrangement, and but for magnetic metals and some other magnets set the film's thinning and inner displacements and each slab's far face, which DFT holds as they are. r²SCAN+rVV10 in our DFT code (PAW, 480 eV, dipole correction) relaxed up to 6 Å on each side of the interface, and the same atoms of each slab alone, for up to three pairs of endings. The values are those of the pair with the highest work of separation less the cost of its two cuts, which is the potential's less what the bare slabs gain in DFT. Band edges are those of the unstrained bulk crystals in HSE06, plus any spin–orbit shift from r²SCAN in VASP, lined up by the atoms' potentials in each slab's middle, and followed to the interface along any field there.", "check_against_measurements": {"summary": "The valence offsets were compared with published measurements on 103 pairs, whatever face was measured, and the conduction offsets on 40, many of them derived from measured gaps. They were 0.91 and 0.93 eV off (root mean square). Half of the valence offsets were within 0.38 eV, but 19 missed by over 1 eV, and the worst by 3.9 eV. Sorted afterwards, those with a face that is said to be made neutral by a partly filled plane, or with a warning of a field, did no better than predicting no change, and those with a gap of over 6 eV were about 1.2 eV off. The work and the dipole are unchecked. About a fifth of the library was added after this comparison: most of its magnets, ordered alloys and semimetals, every crystal of over 24 atoms, and those with Pr, Nd or a noble gas.", "properties": {"valence offset": {"bar": "missed, with a mean error in a change of 0.92 eV, against a bar of 0.35 and 1.76 for predicting no change", "least_change_taken_as_resolved": "0.95 eV"}, "conduction offset": {"bar": "missed, with a mean error in a change of 0.70 eV, against a bar of 0.35 and 1.42 for predicting no change", "least_change_taken_as_resolved": "0.95 eV"}}}, "known_limit": "Our DFT code often warns that a k-mesh, which is shifted off Γ, lacks the crystal's symmetry. For 107 bulk crystals with that warning, the HSE06 gaps were within 0.1 eV of VASP's. Its effect on the slabs is untested.", "warnings": ["Nothing tests how far the two crystals would react in time, or whether this interface could be grown. Other faces, endings or oxygen contents can give very different values."], "substrate": {"formula": "MgF2", "space_group": "P4_2/mnm", "lattice_lengths_A": [4.586, 4.586, 3.027], "face": "(100)", "cells_in_the_ending": 1, "outer_planes_before_relaxing": "F, Mg at 0.9 Å, F at 1.8 Å, F at 2.3 Å", "on_the_relaxed_bare_face": "each element's outermost atom lies at a depth of 0.0 Å for F and 1.0 Å for Mg", "hse06_gap_eV": 9.63, "r2scan_rvv10_gap_without_spin_orbit_coupling_eV": 8.14, "spin_orbit_coupling_included": false, "bare_ionisation_energy_eV": 11.62, "bare_electron_affinity_eV": 1.99}, "film": {"formula": "Cs2HgO2", "space_group": "I4/mmm", "lattice_lengths_A": [4.358, 4.358, 14.579], "face": "(001)", "cells_in_the_ending": 1, "outer_planes_before_relaxing": "Cs, O at 0.4 Å, Hg at 2.4 Å", "on_the_relaxed_bare_face": "each element's outermost atom lies at a depth of 0.0 Å for Cs, 0.5 Å for O and 2.5 Å for Hg", "note": "The lattice lengths are the unstrained crystal's, and the bare levels the strained film's.", "hse06_gap_eV": 3.41, "r2scan_rvv10_gap_without_spin_orbit_coupling_eV": 2.44, "spin_orbit_coupling_included": true, "bare_ionisation_energy_eV": 3.4, "bare_electron_affinity_eV": -0.0}, "fit": "3 cells of Cs₂HgO₂(001) on 4 of MgF₂(100), with [1-10] along [001], in 55.5 Å² and 141 atoms; the film is strained by −0.8% and −1.8% in the plane and +1.2% along its normal", "values": {"valence_offset_eV": 8.0, "conduction_offset_eV": 1.78, "work_of_separation_J_per_m2": 0.15, "shortest_distance_across_A": 3.31, "interface_dipole_eV": -0.21, "alignment": "staggered (type II), with the lower conduction edge in MgF₂ and the higher valence edge in Cs₂HgO₂"}, "standard_errors": {}, "definitions": {"valence_offset_eV": "The film's valence edge less the substrate's.", "conduction_offset_eV": "The film's conduction edge less the substrate's.", "work_of_separation_J_per_m2": "The energy to part the interface into two relaxed slabs, with the film still strained.", "shortest_distance_across_A": "The shortest distance between an atom of the substrate and one of the film.", "interface_dipole_eV": "How far joining raises the film's levels against the substrate's, from where a common vacuum level puts them."}, "search": ["the learned potential PET-MAD, with D3's dispersion, relaxed 32 placings, and has a work of separation of 0.36 J/m² for this one", "MgF₂ ends, before relaxing and in one cell of its face, in F, Mg at 0.9 Å, F at 1.8 Å, F at 2.3 Å", "Cs₂HgO₂ ends, before relaxing and in one cell of its face, in Cs, O at 0.4 Å, Hg at 2.4 Å"], "other_endings": [], "bonding": "shortest distance across 3.31 Å (Cs–F, the film's atom first); contacts within 1.17 times their covalent radii and 0.7 Å of both atoms' shortest: Cs–F 7.2 per nm² at 3.31–3.51 Å, Cs–Mg 3.6 per nm² at 3.94–3.98 Å", "structure": {"cell_A": [[-6.053, 0.0, 0.0], [-3.027, -9.173, 0.0], [0.0, 0.0, 56.0]], "symbols": "F Mg F F Mg F F Mg F F Mg F F Mg F F Mg F F Mg F F Mg F F Mg F F Mg F F Mg F F Mg F F Mg F F Mg F F Mg F F Mg F F Mg F F Mg F F Mg F F Mg F F Mg F F Mg F F Mg F F Mg F F Mg F F Mg F F Mg F F Mg F F Mg F F Mg F F Mg F F Mg F Cs O Hg O Cs Cs O Hg O Cs Cs O Hg O Cs Cs O Hg O Cs Cs O Hg O Cs Cs O Hg O Cs Cs O Hg O Cs Cs O Hg O Cs Cs O Hg O Cs", "substrate_atoms": 96, "positions_from_the_learned_potential_A": [[-6.05, -2.95, 7.58], [-4.54, -2.35, 8.57], [-6.05, -1.28, 9.41], [-4.54, -3.63, 10.03], [-6.05, -4.58, 10.9], [-4.54, -0.93, 11.79], [-6.05, -3.21, 12.31], [-4.54, -2.29, 13.21], [-6.05, -1.39, 14.12], [-4.54, -3.68, 14.6], [-6.05, -4.59, 15.51], [-4.54, -0.9, 16.41], [-6.05, -3.2, 16.9], [-4.54, -2.29, 17.8], [-6.05, -1.39, 18.71], [-4.54, -3.68, 19.19], [-6.05, -4.59, 20.09], [-4.54, -0.9, 21.04], [-6.05, -3.23, 21.54], [-4.54, -2.3, 22.39], [-6.05, -1.39, 23.34], [-4.54, -3.59, 23.89], [-6.05, -4.64, 24.71], [-4.52, -0.59, 25.78], [-3.03, -2.95, 7.58], [-1.51, -2.35, 8.57], [-3.03, -1.28, 9.41], [-1.51, -3.63, 10.03], [-3.03, -4.58, 10.9], [-1.51, -0.93, 11.79], [-3.03, -3.21, 12.31], [-1.51, -2.29, 13.21], [-3.03, -1.39, 14.12], [-1.51, -3.68, 14.6], [-3.03, -4.59, 15.51], [-1.51, -0.9, 16.41], [-3.03, -3.2, 16.9], [-1.51, -2.29, 17.8], [-3.03, -1.39, 18.71], [-1.51, -3.68, 19.19], [-3.03, -4.59, 20.09], [-1.51, -0.9, 21.04], [-3.03, -3.23, 21.54], [-1.51, -2.3, 22.39], [-3.03, -1.38, 23.33], [-1.51, -3.59, 23.89], [-3.03, -4.61, 24.74], [-1.53, -0.59, 25.78], [-6.05, -7.53, 7.58], [-4.54, -6.94, 8.57], [-6.05, -5.86, 9.41], [-4.54, -8.22, 10.03], [-6.05, -9.17, 10.9], [-4.54, -5.51, 11.79], [-6.05, -7.8, 12.31], [-4.54, -6.88, 13.21], [-6.05, -5.97, 14.12], [-4.54, -8.27, 14.6], [-3.03, 0.0, 15.51], [-4.54, -5.49, 16.41], [-6.05, -7.78, 16.9], [-4.54, -6.88, 17.8], [-6.05, -5.97, 18.71], [-4.54, -8.27, 19.19], [-3.03, 0.0, 20.09], [-4.54, -5.48, 21.04], [-6.05, -7.81, 21.54], [-4.53, -6.88, 22.39], [-6.05, -5.98, 23.34], [-4.52, -8.18, 23.89], [-3.02, -0.03, 24.69], [-4.54, -5.16, 25.8], [-3.03, -7.53, 7.58], [-7.57, -6.94, 8.57], [-3.03, -5.86, 9.41], [-7.57, -8.22, 10.03], [-3.03, -9.17, 10.9], [-7.57, -5.51, 11.79], [-3.03, -7.8, 12.31], [-7.57, -6.88, 13.21], [-3.03, -5.97, 14.12], [-7.57, -8.27, 14.6], [0.0, 0.0, 15.51], [-7.57, -5.49, 16.41], [-3.03, -7.78, 16.9], [-7.57, -6.88, 17.8], [-3.03, -5.97, 18.71], [-7.57, -8.27, 19.19], [0.0, 0.0, 20.09], [-7.57, -5.48, 21.04], [-3.03, -7.8, 21.53], [-7.57, -6.88, 22.39], [-3.03, -5.96, 23.35], [-7.58, -8.18, 23.89], [-6.05, -0.07, 24.74], [-7.56, -5.16, 25.8], [-6.06, -3.74, 48.42], [-3.03, -3.74, 47.81], [-3.04, -3.74, 45.85], [-3.04, -3.75, 43.88], [-6.06, -3.74, 43.42], [-3.04, -3.74, 40.93], [-6.07, -3.75, 40.47], [-6.06, -3.75, 38.49], [-6.06, -3.75, 36.51], [-3.04, -3.74, 36.05], [-6.06, -3.74, 33.56], [-3.04, -3.75, 33.12], [-3.04, -3.75, 31.15], [-3.03, -3.74, 29.2], [-6.06, -3.73, 28.51], [-3.03, -6.8, 48.42], [-6.06, -6.8, 47.81], [-6.06, -6.8, 45.85], [-6.06, -6.8, 43.88], [-3.04, -6.8, 43.42], [-6.06, -6.8, 40.93], [-3.04, -6.81, 40.47], [-3.04, -6.8, 38.49], [-3.04, -6.8, 36.51], [-6.06, -6.8, 36.05], [-3.04, -6.8, 33.56], [-6.07, -6.8, 33.13], [-6.06, -6.78, 31.15], [-6.05, -6.76, 29.21], [-3.03, -6.75, 28.46], [-3.03, -0.68, 48.42], [-6.06, -0.68, 47.81], [-6.06, -0.69, 45.85], [-6.06, -0.69, 43.88], [-3.04, -0.69, 43.42], [-6.06, -0.69, 40.93], [-3.04, -0.69, 40.47], [-3.04, -0.69, 38.49], [-3.04, -0.69, 36.51], [-6.06, -0.69, 36.05], [-3.04, -0.69, 33.56], [-6.07, -0.69, 33.16], [-6.06, -0.66, 31.19], [-6.05, -0.65, 29.25], [-3.03, -0.69, 28.6]], "relaxed_positions_A": [[-6.05, -2.95, 7.58], [-4.54, -2.35, 8.57], [-6.05, -1.28, 9.41], [-4.54, -3.63, 10.03], [-6.05, -4.58, 10.9], [-4.54, -0.93, 11.79], [-6.05, -3.21, 12.31], [-4.54, -2.29, 13.21], [-6.05, -1.39, 14.12], [-4.54, -3.68, 14.6], [-6.05, -4.59, 15.51], [-4.54, -0.9, 16.41], [-6.05, -3.2, 16.9], [-4.54, -2.29, 17.8], [-6.05, -1.39, 18.71], [-4.54, -3.68, 19.19], [-6.05, -4.59, 20.09], [-4.54, -0.92, 20.99], [-6.05, -3.22, 21.52], [-4.54, -2.29, 22.42], [-6.05, -1.33, 23.29], [-4.54, -3.56, 23.91], [-6.05, -4.65, 24.75], [-4.52, -0.7, 25.7], [-3.03, -2.95, 7.58], [-1.51, -2.35, 8.57], [-3.03, -1.28, 9.41], [-1.51, -3.63, 10.03], [-3.03, -4.58, 10.9], [-1.51, -0.93, 11.79], [-3.03, -3.21, 12.31], [-1.51, -2.29, 13.21], [-3.03, -1.39, 14.12], [-1.51, -3.68, 14.6], [-3.03, -4.59, 15.51], [-1.51, -0.9, 16.41], [-3.03, -3.2, 16.9], [-1.51, -2.29, 17.8], [-3.03, -1.39, 18.71], [-1.51, -3.68, 19.19], [-3.03, -4.59, 20.09], [-1.51, -0.92, 20.99], [-3.03, -3.22, 21.52], [-1.51, -2.29, 22.42], [-3.03, -1.33, 23.27], [-1.51, -3.56, 23.91], [-3.03, -4.62, 24.78], [-1.54, -0.7, 25.7], [-6.05, -7.53, 7.58], [-4.54, -6.94, 8.57], [-6.05, -5.86, 9.41], [-4.54, -8.22, 10.03], [-6.05, -9.17, 10.9], [-4.54, -5.51, 11.79], [-6.05, -7.8, 12.31], [-4.54, -6.88, 13.21], [-6.05, -5.97, 14.12], [-4.54, -8.27, 14.6], [-3.03, 0.0, 15.51], [-4.54, -5.49, 16.41], [-6.05, -7.78, 16.9], [-4.54, -6.88, 17.8], [-6.05, -5.97, 18.71], [-4.54, -8.27, 19.19], [-3.03, 0.0, 20.09], [-4.54, -5.51, 21.0], [-6.05, -7.81, 21.53], [-4.53, -6.87, 22.42], [-6.05, -5.93, 23.29], [-4.53, -8.15, 23.92], [-3.03, -0.04, 24.73], [-4.54, -5.26, 25.72], [-3.03, -7.53, 7.58], [-7.57, -6.94, 8.57], [-3.03, -5.86, 9.41], [-7.57, -8.22, 10.03], [-3.03, -9.17, 10.9], [-7.57, -5.51, 11.79], [-3.03, -7.8, 12.31], [-7.57, -6.88, 13.21], [-3.03, -5.97, 14.12], [-7.57, -8.27, 14.6], [0.0, 0.0, 15.51], [-7.57, -5.49, 16.41], [-3.03, -7.78, 16.9], [-7.57, -6.88, 17.8], [-3.03, -5.97, 18.71], [-7.57, -8.27, 19.19], [0.0, 0.0, 20.09], [-7.57, -5.51, 21.0], [-3.03, -7.8, 21.52], [-7.57, -6.87, 22.42], [-3.03, -5.91, 23.3], [-7.58, -8.15, 23.92], [-6.05, -0.08, 24.78], [-7.56, -5.26, 25.72], [-6.06, -3.73, 48.34], [-3.03, -3.73, 47.74], [-3.04, -3.74, 45.77], [-3.04, -3.74, 43.8], [-6.06, -3.74, 43.35], [-3.04, -3.74, 40.85], [-6.07, -3.74, 40.4], [-6.07, -3.74, 38.41], [-6.07, -3.74, 36.43], [-3.04, -3.74, 35.97], [-6.06, -3.74, 33.48], [-3.04, -3.74, 33.0], [-3.03, -3.75, 31.04], [-3.03, -3.76, 29.07], [-6.06, -3.74, 28.58], [-3.03, -6.79, 48.34], [-6.06, -6.79, 47.74], [-6.06, -6.79, 45.77], [-6.07, -6.8, 43.8], [-3.04, -6.79, 43.35], [-6.06, -6.8, 40.85], [-3.04, -6.8, 40.4], [-3.04, -6.8, 38.41], [-3.04, -6.8, 36.43], [-6.06, -6.79, 35.97], [-3.04, -6.8, 33.48], [-6.06, -6.8, 33.01], [-6.06, -6.78, 31.05], [-6.06, -6.76, 29.08], [-3.03, -6.76, 28.51], [-3.03, -0.68, 48.34], [-6.06, -0.68, 47.74], [-6.06, -0.68, 45.77], [-6.07, -0.68, 43.8], [-3.04, -0.68, 43.35], [-6.06, -0.68, 40.85], [-3.04, -0.68, 40.4], [-3.04, -0.68, 38.41], [-3.04, -0.68, 36.43], [-6.06, -0.68, 35.97], [-3.04, -0.68, 33.48], [-6.06, -0.68, 33.04], [-6.06, -0.66, 31.07], [-6.06, -0.66, 29.11], [-3.03, -0.69, 28.65]], "largest_force_eV_per_A": 0.042}, "run_times": ["structure search with the learned potential PET-MAD and D3 (141 atoms): 214 s on 16 vCPUs (AMD EPYC).", "r²SCAN+rVV10 potentials and edges of a bulk crystal in our DFT code, 2 runs (5 to 6 atoms): 3 to 7 s each on 16 vCPUs (AMD EPYC).", "HSE06 band edges of a bulk crystal in our DFT code, 2 runs (5 to 6 atoms): 5 to 11 s each on 16 vCPUs (AMD EPYC, Intel Xeon).", "r²SCAN+rVV10 relaxation of a slab in our DFT code, 3 runs (45 to 141 atoms): 72 to 349 s each on 16 vCPUs (AMD EPYC).", "r²SCAN+rVV10 single point of a slab in our DFT code, 3 runs (45 to 141 atoms): 22 to 77 s each on 16 vCPUs (AMD EPYC)."]}